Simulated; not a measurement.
{"material": "amorphous Si₄₈Y₄₁La₁₁ oxynitride with 17% N", "family": "silicate, aluminate and oxynitride glasses", "design": {"Al": 0, "Mg": 0, "Sr": 0, "La": 11, "Y": 41, "Sc": 0, "Ta": 0, "Ti": 0, "nitrogen": 17}, "nominal_atomic_percent": {"Si": 18.43, "Y": 15.75, "La": 4.22, "O": 51.12, "N": 10.47}, "method": "One small cell of this glass, which a learned potential quenched from the melt. r²SCAN in the DFT code relaxed the atoms without spin, in a cell whose volume the potential had set, and HSE06 was run on the result. A gap lies between a cell's highest filled and lowest empty levels at Γ, so tail and defect states count. The formation energy is from the elements' crystals and O₂ and N₂ molecules, with no correction. The quench is many orders of magnitude faster than any real melt's, and the glass has no hydrogen or pores, so a deposited film may be denser or lighter. This composition may crystallise, unmix or lose nitrogen when it is really melted.", "check_against_measurements": "None of these values has been checked against measurements.", "atoms_in_the_cell": {"La": 3, "N": 8, "O": 42, "Si": 15, "Y": 13}, "shows_crystalline_order": false, "formation_energy_ev_per_atom": -3.049, "r2scan_gap_ev": 3.67, "hse06_gap_ev": 4.563, "relaxation": {"converged": true, "steps": 6, "energy_change_ev": -0.138, "largest_force_left_ev_per_angstrom": 0.051}, "structure_from_the_learned_potential": {"cubic_cell_side_angstrom": 10.316, "positions_angstrom": {"La": [[4.524, 6.179, 8.093], [9.371, 4.627, 2.552], [5.599, 6.882, 1.956]], "N": [[8.278, 1.345, 0.151], [7.996, 6.804, 5.658], [6.036, 0.962, 3.087], [4.747, 3.013, 1.423], [5.682, 1.069, 9.775], [6.04, 4.666, 6.629], [6.886, 4.759, 1.78], [0.556, 8.549, 0.848]], "O": [[4.462, 8.122, 6.898], [7.941, 2.427, 8.014], [9.718, 7.312, 3.25], [2.862, 9.949, 8.402], [3.038, 2.165, 9.963], [5.833, 8.444, 10.315], [3.341, 4.501, 6.838], [6.996, 2.032, 5.349], [7.616, 9.797, 5.104], [7.008, 9.138, 7.972], [1.886, 4.65, 9.52], [8.381, 8.366, 10.136], [4.386, 2.271, 7.23], [9.529, 3.757, 0.158], [1.354, 1.18, 3.7], [2.431, 0.123, 5.651], [10.068, 0.745, 5.931], [1.701, 8.616, 3.205], [9.703, 9.986, 2.816], [4.706, 5.309, 0.119], [1.358, 2.691, 5.889], [5.776, 6.079, 4.34], [10.051, 6.448, 9.497], [4.173, 8.427, 3.624], [0.099, 8.93, 8.5], [0.025, 4.629, 7.703], [7.813, 4.341, 4.548], [3.648, 0.407, 1.318], [1.974, 6.678, 8.017], [0.408, 1.586, 1.301], [6.789, 8.471, 2.803], [4.282, 3.369, 4.722], [0.056, 7.999, 5.778], [6.97, 6.54, 8.83], [6.58, 3.58, 9.673], [5.184, 0.041, 5.398], [9.327, 2.336, 3.505], [10.273, 5.376, 4.841], [0.48, 1.726, 9.115], [2.526, 6.82, 4.993], [3.152, 6.33, 2.421], [1.385, 4.165, 2.749]], "Si": [[0.212, 8.567, 2.488], [2.847, 7.468, 3.551], [1.227, 1.144, 5.374], [6.565, 0.646, 4.667], [5.782, 4.156, 0.67], [9.755, 2.139, 10.313], [4.692, 3.603, 6.323], [9.988, 8.1, 9.835], [4.379, 1.631, 0.45], [9.565, 6.85, 4.939], [0.926, 5.632, 8.638], [6.926, 5.469, 5.365], [7.113, 1.978, 9.401], [10.261, 1.221, 2.835], [7.002, 8.107, 9.245]], "Y": [[6.973, 10.113, 1.361], [2.098, 8.469, 6.79], [6.088, 3.222, 3.431], [8.93, 9.309, 6.761], [8.314, 4.764, 8.786], [2.177, 2.864, 8.074], [1.776, 0.08, 10.159], [2.797, 4.348, 1.161], [2.08, 4.628, 4.798], [8.918, 2.798, 5.906], [5.995, 8.189, 5.06], [3.742, 0.288, 3.583], [4.838, 0.064, 7.689]]}}, "structure_relaxed_by_dft": {"cubic_cell_side_angstrom": 10.316, "positions_angstrom": {"La": [[4.521, 6.154, 8.111], [9.362, 4.646, 2.532], [5.589, 6.879, 1.947]], "N": [[8.264, 1.328, 0.152], [8.001, 6.803, 5.672], [6.021, 0.942, 3.116], [4.773, 3.01, 1.423], [5.67, 1.077, 9.757], [6.051, 4.649, 6.624], [6.921, 4.77, 1.785], [0.525, 8.547, 0.873]], "O": [[4.449, 8.102, 6.904], [7.951, 2.433, 8.016], [9.702, 7.335, 3.287], [2.875, 9.919, 8.415], [3.036, 2.184, 9.964], [5.819, 8.445, 10.293], [3.347, 4.481, 6.838], [6.98, 2.046, 5.35], [7.625, 9.809, 5.125], [7.015, 9.136, 7.967], [1.878, 4.66, 9.487], [8.357, 8.346, 10.146], [4.398, 2.25, 7.232], [9.507, 3.745, 0.151], [1.369, 1.222, 3.697], [2.425, 0.151, 5.668], [10.061, 0.761, 5.914], [1.703, 8.622, 3.214], [9.733, 10.007, 2.866], [4.724, 5.294, 0.113], [1.33, 2.702, 5.895], [5.8, 6.057, 4.327], [10.042, 6.457, 9.478], [4.17, 8.427, 3.617], [0.097, 8.964, 8.547], [10.301, 4.62, 7.708], [7.833, 4.338, 4.544], [3.657, 0.412, 1.312], [1.939, 6.682, 7.976], [0.386, 1.584, 1.302], [6.798, 8.463, 2.797], [4.285, 3.343, 4.725], [0.074, 8.005, 5.788], [6.954, 6.554, 8.795], [6.591, 3.58, 9.672], [5.197, 0.03, 5.419], [9.304, 2.342, 3.497], [10.287, 5.386, 4.839], [0.478, 1.718, 9.123], [2.536, 6.818, 4.975], [3.126, 6.324, 2.417], [1.395, 4.145, 2.733]], "Si": [[0.202, 8.578, 2.522], [2.846, 7.468, 3.536], [1.221, 1.162, 5.363], [6.56, 0.643, 4.689], [5.812, 4.166, 0.684], [9.742, 2.128, 10.315], [4.692, 3.583, 6.322], [9.962, 8.107, 9.852], [4.381, 1.641, 0.446], [9.575, 6.853, 4.964], [0.903, 5.633, 8.608], [6.935, 5.459, 5.366], [7.112, 1.978, 9.404], [10.272, 1.24, 2.842], [6.993, 8.111, 9.239]], "Y": [[6.938, 10.098, 1.362], [2.153, 8.456, 6.76], [6.112, 3.218, 3.424], [8.947, 9.32, 6.775], [8.288, 4.78, 8.798], [2.189, 2.865, 8.068], [1.762, 0.073, 10.142], [2.796, 4.341, 1.136], [2.084, 4.634, 4.768], [8.901, 2.809, 5.906], [6.039, 8.181, 5.02], [3.773, 0.292, 3.596], [4.862, 0.037, 7.709]]}}, "run_times": ["a learned potential's quench at 7 K/ps in LAMMPS, 4 melts to a run, 4 runs (401 atoms): 3,026 to 5,738 s each on 4 vCPUs (AMD EPYC, Intel Xeon).", "a learned potential's quench of 6 small cells in LAMMPS (81 atoms): 367 s on 4 vCPUs (AMD EPYC).", "r²SCAN relaxation, 6 runs (81 to 83 atoms): 29 to 76 s each on 16 vCPUs (AMD EPYC).", "r²SCAN single point, 6 runs (81 to 83 atoms): 6 to 9 s each on 16 vCPUs (AMD EPYC).", "HSE06 single point, 6 runs (81 to 83 atoms): 13 to 23 s each on 16 vCPUs (AMD EPYC, Intel Xeon)."]}